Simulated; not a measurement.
{"series": "added Br, on bare NiSi(010), in the setting Pnma, whose b is the shortest axis", "what_changes": "the coverage", "about": "These values are gathered from the members' own records, and the series may have further members that aren't given here. A pair of members is compared in the methods that have both. The methods disagree on it if two put it in opposite orders, each by more than any stated margin, and it's otherwise too close to tell if one is within that margin. Signs are counted likewise. A percentage is null where the mean size is within the margin. Agreement between methods doesn't show that they're right.", "quantities": [{"quantity": "the mean energy of 1/2 Br₂(g) → Br(surface), in eV", "methods_and_checks": ["r²SCAN+rVV10, on the lowest structures that a search on learned potentials and DFT's relaxations found. A mean or a change counts from the starting surface. RPBE and rev-vdW-DF2 are single points on the r²SCAN+rVV10 structures and lattice, and of those only rev-vdW-DF2 has dispersion. The cell keeps the untreated lattice, so a modified layer can be strained. Energies have no zero-point, thermal or spin–orbit terms, and none is a barrier. These values haven't been checked against measurements. "], "members": [{"member": "0.9 per nm², or 1/4 for each (1×1) cell of the unreconstructed face", "note": "The added atoms lie on the surface, and break none of its back bonds. Its own record lists a doubt.", "r²SCAN+rVV10": -2.24, "RPBE": -1.69, "rev-vdW-DF2": -1.99}, {"member": "3.5 per nm², or 1 for each (1×1) cell of the unreconstructed face", "note": "The added atoms lie on the surface, and break none of its back bonds. These changes count from a shifted, turned or mirrored copy of the starting surface, which is nearer to this structure. Its own record lists a doubt.", "r²SCAN+rVV10": -2.1, "RPBE": -1.52, "rev-vdW-DF2": -1.86}, {"member": "7.1 per nm², or 2 for each (1×1) cell of the unreconstructed face", "note": "Back bonds broken in the cell: 4. Added atoms that lie beneath a neighbour: 0. Its own record lists a doubt.", "r²SCAN+rVV10": -1.91, "RPBE": -1.17, "rev-vdW-DF2": -1.69}, {"member": "10.6 per nm², or 3 for each (1×1) cell of the unreconstructed face", "note": "Back bonds broken in the cell: 13. Added atoms that lie beneath a neighbour: 1. Atoms other than H, N, O, S and halogens that lie over 1.2 Å from the starting places that they best match: 1 Ni (up to 2.3 Å) and 2 Si (up to 7.3 Å; 2 lifted by over 1.5 Å, and at most 4.6). New bonds among the surface's own atoms: 1 Si–Si and 2 Ni–Si. Its own record lists a doubt.", "r²SCAN+rVV10": -1.64, "RPBE": -1.07, "rev-vdW-DF2": -1.45}, {"member": "14.2 per nm², or 4 for each (1×1) cell of the unreconstructed face", "note": "Back bonds broken in the cell: 15. Added atoms that lie beneath a neighbour: 2. Atoms other than H, N, O, S and halogens that lie over 1.2 Å from the starting places that they best match: 2 Ni (up to 3.1 Å) and 3 Si (up to 6.4 Å; 2 lifted by over 1.5 Å, and at most 4.8). New bonds among the surface's own atoms: 3 Ni–Ni and 3 Ni–Si. Its own record lists a doubt.", "r²SCAN+rVV10": -1.44, "RPBE": -0.89, "rev-vdW-DF2": -1.28}], "agreement": {"margin": 0.03, "all methods": {"on_each_member's_sign": {"agree": 5, "disagree": 0}, "on_each_pair's_order": {"agree": 10, "disagree": 0}}, "RPBE against r²SCAN+rVV10": {"on_each_member's_sign": {"agree": 5, "disagree": 0}, "on_each_pair's_order": {"agree": 10, "disagree": 0}, "mean_difference": 0.598, "mean_absolute_difference_as_percent_of_the_mean_size": 32.0, "mean_absolute_difference_in_changes_between_members_as_percent_of_their_mean_size": 19.9}, "rev-vdW-DF2 against r²SCAN+rVV10": {"on_each_member's_sign": {"agree": 5, "disagree": 0}, "on_each_pair's_order": {"agree": 10, "disagree": 0}, "mean_difference": 0.212, "mean_absolute_difference_as_percent_of_the_mean_size": 11.4, "mean_absolute_difference_in_changes_between_members_as_percent_of_their_mean_size": 11.2}}}, {"quantity": "the change of the work function, in eV", "methods_and_checks": [{"for": ["0.9 per nm², or 1/4 for each (1×1) cell of the unreconstructed face", "3.5 per nm², or 1 for each (1×1) cell of the unreconstructed face"], "about": "r²SCAN+rVV10, on the lowest structures that a search on learned potentials and DFT's relaxations found. A mean or a change counts from the starting surface. RPBE and rev-vdW-DF2 are single points on the r²SCAN+rVV10 structures and lattice, and of those only rev-vdW-DF2 has dispersion. The cell keeps the untreated lattice, so a modified layer can be strained. Energies have no zero-point, thermal or spin–orbit terms, and none is a barrier. These values haven't been checked against measurements. "}, {"for": ["7.1 per nm², or 2 for each (1×1) cell of the unreconstructed face", "10.6 per nm², or 3 for each (1×1) cell of the unreconstructed face", "14.2 per nm², or 4 for each (1×1) cell of the unreconstructed face"], "about": "r²SCAN+rVV10, on the lowest structures that a search on learned potentials and DFT's relaxations found. A mean or a change counts from the starting surface. RPBE and rev-vdW-DF2 are single points on the r²SCAN+rVV10 structures and lattice, and of those only rev-vdW-DF2 has dispersion. The cell keeps the untreated lattice, so a modified layer can be strained. Energies have no zero-point, thermal or spin–orbit terms, and none is a barrier. These values haven't been checked against measurements. A rebuilt layer's shift of levels depends on the structure that its search ended in, which all the methods share. In 76 such layers a second search moved it by a mean 22% (0.24 eV) in r²SCAN+rVV10, and by up to 2 eV, with a change of sign. It moved 78 plain overlayers' shifts by a mean 4%, and seven of those by 0.05 to 0.5 eV."}], "members": [{"member": "0.9 per nm², or 1/4 for each (1×1) cell of the unreconstructed face", "note": "Its own record lists a doubt.", "r²SCAN+rVV10": 0.16, "RPBE": 0.17, "rev-vdW-DF2": 0.16}, {"member": "3.5 per nm², or 1 for each (1×1) cell of the unreconstructed face", "note": "Its own record lists a doubt.", "r²SCAN+rVV10": 0.39, "RPBE": 0.39, "rev-vdW-DF2": 0.36}, {"member": "7.1 per nm², or 2 for each (1×1) cell of the unreconstructed face", "note": "Its own record lists a doubt.", "r²SCAN+rVV10": 0.34, "RPBE": 0.33, "rev-vdW-DF2": 0.3}, {"member": "10.6 per nm², or 3 for each (1×1) cell of the unreconstructed face", "note": "Its own record lists a doubt.", "r²SCAN+rVV10": 0.27, "RPBE": 0.3, "rev-vdW-DF2": 0.24}, {"member": "14.2 per nm², or 4 for each (1×1) cell of the unreconstructed face", "note": "Its own record lists a doubt.", "r²SCAN+rVV10": -0.13, "RPBE": -0.07, "rev-vdW-DF2": -0.11}], "agreement": {"margin": 0.03, "all methods": {"on_each_member's_sign": {"agree": 5, "disagree": 0}, "on_each_pair's_order": {"agree": 9, "disagree": 0, "too_close_to_tell": 1}}, "RPBE against r²SCAN+rVV10": {"on_each_member's_sign": {"agree": 5, "disagree": 0}, "on_each_pair's_order": {"agree": 9, "disagree": 0, "too_close_to_tell": 1}, "mean_difference": 0.018, "mean_absolute_difference_as_percent_of_the_mean_size": 8.5, "mean_absolute_difference_in_changes_between_members_as_percent_of_their_mean_size": 13.9}, "rev-vdW-DF2 against r²SCAN+rVV10": {"on_each_member's_sign": {"agree": 5, "disagree": 0}, "on_each_pair's_order": {"agree": 10, "disagree": 0}, "mean_difference": -0.016, "mean_absolute_difference_as_percent_of_the_mean_size": 9.3, "mean_absolute_difference_in_changes_between_members_as_percent_of_their_mean_size": 12.3}}}, {"quantity": "the energy to take off NiBr₂(g), in eV", "methods_and_checks": ["r²SCAN+rVV10. Each value is one local removal from the lowest structure that a search found, with ligands from within 5 Å. What stays behind was only relaxed, so a value is an upper bound, and can jump by several eV between members with the atom that was within reach and how well its hole heals. All the methods share those structures, so their agreement doesn't make such a jump a trend in etching. None has been checked against a measurement. RPBE and rev-vdW-DF2 are single points on the r²SCAN+rVV10 structures and lattice, and of those only rev-vdW-DF2 has dispersion. The cell keeps the untreated lattice, so a modified layer can be strained. Energies have no zero-point, thermal or spin–orbit terms, and none is a barrier."], "members": [{"member": "3.5 per nm², or 1 for each (1×1) cell of the unreconstructed face", "note": "Bonds cut: 4 Ni–Si and 2 Si–Br. It had none of its 2 ligands, and took 2 from other atoms. Its own record lists a doubt.", "r²SCAN+rVV10": 4.62, "RPBE": 3.42, "rev-vdW-DF2": 4.68}, {"member": "7.1 per nm², or 2 for each (1×1) cell of the unreconstructed face", "note": "Bonds cut: 4 Ni–Si, 1 Si–Br and 1 Ni–Br. It had 1 of its 2 ligands, and took 1 from other atoms. Its own record lists a doubt.", "r²SCAN+rVV10": 4.19, "RPBE": 2.44, "rev-vdW-DF2": 4.22}, {"member": "10.6 per nm², or 3 for each (1×1) cell of the unreconstructed face", "note": "Bonds cut: 5 Ni–Si, 2 Si–Br and 1 Ni–Br. It had none of its 2 ligands, and took 2 from other atoms. Its own record lists a doubt.", "r²SCAN+rVV10": 3.97, "RPBE": 2.17, "rev-vdW-DF2": 3.99}, {"member": "14.2 per nm², or 4 for each (1×1) cell of the unreconstructed face", "note": "Bonds cut: 3 Ni–Si, 1 Ni–Br and 1 Si–Br. It had 1 of its 2 ligands, and took 1 from other atoms. Its own record lists a doubt.", "r²SCAN+rVV10": 2.55, "RPBE": 1.75, "rev-vdW-DF2": 2.77}], "agreement": {"margin": 0.03, "all methods": {"on_each_member's_sign": {"agree": 4, "disagree": 0}, "on_each_pair's_order": {"agree": 6, "disagree": 0}}, "RPBE against r²SCAN+rVV10": {"on_each_member's_sign": {"agree": 4, "disagree": 0}, "on_each_pair's_order": {"agree": 6, "disagree": 0}, "mean_difference": -1.39, "mean_absolute_difference_as_percent_of_the_mean_size": 36.2, "mean_absolute_difference_in_changes_between_members_as_percent_of_their_mean_size": 55.2}, "rev-vdW-DF2 against r²SCAN+rVV10": {"on_each_member's_sign": {"agree": 4, "disagree": 0}, "on_each_pair's_order": {"agree": 6, "disagree": 0}, "mean_difference": 0.0825, "mean_absolute_difference_as_percent_of_the_mean_size": 2.2, "mean_absolute_difference_in_changes_between_members_as_percent_of_their_mean_size": 9.8}}}, {"quantity": "the energy to take off Ni(g), in eV", "methods_and_checks": ["r²SCAN+rVV10. Each value is one local removal from the lowest structure that a search found, with ligands from within 5 Å. What stays behind was only relaxed, so a value is an upper bound, and can jump by several eV between members with the atom that was within reach and how well its hole heals. All the methods share those structures, so their agreement doesn't make such a jump a trend in etching. None has been checked against a measurement. RPBE and rev-vdW-DF2 are single points on the r²SCAN+rVV10 structures and lattice, and of those only rev-vdW-DF2 has dispersion. The cell keeps the untreated lattice, so a modified layer can be strained. Energies have no zero-point, thermal or spin–orbit terms, and none is a barrier."], "members": [{"member": "7.1 per nm², or 2 for each (1×1) cell of the unreconstructed face", "note": "Bonds cut: 4 Ni–Si and 1 Ni–Br. Its own record lists a doubt.", "r²SCAN+rVV10": 5.74, "RPBE": 4.86, "rev-vdW-DF2": 5.64}, {"member": "10.6 per nm², or 3 for each (1×1) cell of the unreconstructed face", "note": "Bonds cut: 3 Ni–Si and 1 Ni–Br. Its own record lists a doubt.", "r²SCAN+rVV10": 5.55, "RPBE": 4.72, "rev-vdW-DF2": 5.56}], "agreement": {"margin": 0.03, "all methods": {"on_each_member's_sign": {"agree": 2, "disagree": 0}, "on_each_pair's_order": {"agree": 1, "disagree": 0}}, "RPBE against r²SCAN+rVV10": {"on_each_member's_sign": {"agree": 2, "disagree": 0}, "on_each_pair's_order": {"agree": 1, "disagree": 0}, "mean_difference": -0.855, "mean_absolute_difference_as_percent_of_the_mean_size": 15.1, "mean_absolute_difference_in_changes_between_members_as_percent_of_their_mean_size": 26.3}, "rev-vdW-DF2 against r²SCAN+rVV10": {"on_each_member's_sign": {"agree": 2, "disagree": 0}, "on_each_pair's_order": {"agree": 1, "disagree": 0}, "mean_difference": -0.045, "mean_absolute_difference_as_percent_of_the_mean_size": 1.0, "mean_absolute_difference_in_changes_between_members_as_percent_of_their_mean_size": 57.9}}}, {"quantity": "the energy to take off SiBr₄(g), in eV", "methods_and_checks": ["r²SCAN+rVV10. Each value is one local removal from the lowest structure that a search found, with ligands from within 5 Å. What stays behind was only relaxed, so a value is an upper bound, and can jump by several eV between members with the atom that was within reach and how well its hole heals. All the methods share those structures, so their agreement doesn't make such a jump a trend in etching. None has been checked against a measurement. RPBE and rev-vdW-DF2 are single points on the r²SCAN+rVV10 structures and lattice, and of those only rev-vdW-DF2 has dispersion. The cell keeps the untreated lattice, so a modified layer can be strained. Energies have no zero-point, thermal or spin–orbit terms, and none is a barrier."], "members": [{"member": "7.1 per nm², or 2 for each (1×1) cell of the unreconstructed face", "note": "Bonds cut: 4 Ni–Si and 4 Si–Br. It had 1 of its 4 ligands, and took 3 from other atoms. Its own record lists a doubt.", "r²SCAN+rVV10": 3.26, "RPBE": 0.5, "rev-vdW-DF2": 2.75}, {"member": "10.6 per nm², or 3 for each (1×1) cell of the unreconstructed face", "note": "Bonds cut: 1 Ni–Br. It had 4 of its 4 ligands already. Its own record lists a doubt.", "r²SCAN+rVV10": 0.75, "RPBE": -0.54, "rev-vdW-DF2": 0.68}, {"member": "14.2 per nm², or 4 for each (1×1) cell of the unreconstructed face", "note": "Bonds cut: 1 Ni–Br. It had 4 of its 4 ligands already. With the rest in its lowest known form it would be 0.35 eV in r²SCAN+rVV10. Its own record lists a doubt.", "r²SCAN+rVV10": 0.6, "RPBE": -0.78, "rev-vdW-DF2": 0.54}], "agreement": {"margin": 0.03, "all methods": {"on_each_member's_sign": {"agree": 1, "disagree": 2}, "on_each_pair's_order": {"agree": 3, "disagree": 0}}, "RPBE against r²SCAN+rVV10": {"on_each_member's_sign": {"agree": 1, "disagree": 2}, "on_each_pair's_order": {"agree": 3, "disagree": 0}, "mean_difference": -1.81, "mean_absolute_difference_as_percent_of_the_mean_size": 117.8, "mean_absolute_difference_in_changes_between_members_as_percent_of_their_mean_size": 55.3}, "rev-vdW-DF2 against r²SCAN+rVV10": {"on_each_member's_sign": {"agree": 3, "disagree": 0}, "on_each_pair's_order": {"agree": 3, "disagree": 0}, "mean_difference": -0.213, "mean_absolute_difference_as_percent_of_the_mean_size": 13.9, "mean_absolute_difference_in_changes_between_members_as_percent_of_their_mean_size": 16.9}}}]}